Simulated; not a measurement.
{"reaction": "Zn(C2H5)2 + HI → Zn(C2H5)I + C2H6", "what": "Protolysis in the gas: the I of HI takes the place of C2H5 on Zn, and that leaves with its H.", "about": "One reaction of two uncharged molecules in the gas. The first is a precursor for atomic layer or chemical vapour deposition, a fragment of one or the product of its earlier exchanges, and the other a co-reactant, etchant, by-product or radical that it may meet. Such reactions run where doses overlap, and are only analogues of those on a surface. The reaction was listed by rule, so the same pair may react faster in another way, and its molecules may never have been made. Each is taken as a monomer, though some, such as BH3 and many of Al's, dimerise. Formulas show which atoms are joined, and no multiple bonds.", "method": {"program": "PySCF 2.15.1, in Gaussian basis sets with density fitting. Elements beyond Kr have scalar-relativistic core potentials, and lighter ones no relativity.", "search": "The learned potential OrbMol-v2 searched each molecule's shapes, conformers and spins. It sought the path from random guesses with the bonds half made, and by drawing the free molecules together, and followed each saddle down on both sides. Isomers of one complex are taken to interconvert freely.", "structures": "The lowest few forms of each molecule and the lowest path's saddles were relaxed in ωB97X-D3(BJ), in def2-TZVP with def2-SVP on C and H. So were that path's intermediates, and the reactants' complex and the deepest one where the potential binds them by over 34 kJ/mol, in one whole spin. That functional also gave the harmonic vibrations (by finite differences), the dipoles, the Mayer bond orders and the Hirshfeld charges, whose free atoms are spherical, spin-restricted Hartree–Fock ones.", "energies": "Single points on those structures in def2-TZVPD, with no counterpoise correction. ωB97M-V is the main method, and each molecule has the spin that is lowest in it. Open shells are unrestricted, and so is a singlet saddle, pair's complex or molecule with a partly filled d shell, where ωB97X-D3(BJ) finds that lower. Those states were tested for stability only in that functional, from which the others start. The d⁰ molecules of Cr, Ru and Os were tested too, unless a doubt says otherwise, but are taken as open shells only where all four functionals prefer that by 8 kJ/mol or more, since exact exchange favours it. Other singlet molecules are restricted and untested. r²SCAN has no exact exchange, and usually puts barriers too low. Spin–orbit coupling is left out, but for the levels of free O, OH and halogen atoms, which are from separate first-order PBE0 runs in our DFT code.", "CCSD(T)": "On restricted Hartree–Fock orbitals with a frozen core, in def2-TZVPP, plus MP2's change on going to def2-QZVPP. It isn't extrapolated to a complete basis. Transition metals' outer s and p shells, and the d shells of Ga to Br and In to I, are correlated in these valence bases with no counterpoise correction, which overbinds their saddles and complexes (by up to 26 kJ/mol, or 39%, in a few tests in MP2).", "thermal_terms": "Ideal gases at 1 bar, of rigid rotors with unscaled harmonic vibrations, each in one conformer. The entropy of modes under about 100 cm⁻¹ is damped by Grimme's formula. All the methods share these terms.", "rates": "Transition-state theory from the free reactants over each saddle, with Eckart's tunnelling. That is in series with their meeting, as hard spheres 5 Å across, and with the products' parting, by detailed balance with such a meeting (or for a single product, with its falling apart at kT/h). They're forward rates, in the limit of high pressure, with any complex in a steady state. An error of 10 kJ/mol changes one eightfold at 300 °C. The shared entropies' error can be tenfold too, and isn't in the spread."}, "known_errors": ["Against measurements on small molecules, ωB97M-V missed three of our five marks. Its reaction enthalpies are off by 7 kJ/mol on average (8%) in 27 cases with no transition metal, which passed, and by 20 (24%) in 14 with one, which missed. Its 16 rates of abstraction are off threefold on average, which passed. Its 12 other rates are off twentyfold, and their changes between like cases by 106%, which missed. The worst are its only two of transition metals: Ti(NMe2)4 with NH3 is ten million times too slow, for no known reason, and Fe(CO)4 with H2, which changes spin, 20,000 times too fast. Its 20 activation energies are off by 7 kJ/mol (42%), which missed. In that order CCSD(T), which lacks that Ti case, is off by 6%, 16%, elevenfold, eightfold and 21%. Four more cases have no calculated rate. Nearly all the rates are of silanes and germanes, and none is of Mo, W, Ru, Rh or Ir, nor of an exchange between centres, a silylation, an addition to an oxo or a transfer of O.", "In 47 random cases with a rate, most of them small, a separate search from other random starts gave one over ten times higher in 1 (2%), by 300,000 times, and over ten times lower in 2.", "DFT refines only the potential's lowest saddle for a stage, unless that fails. "], "molecules": {"Zn(C2H5)2": {"spin": "singlet", "reacting_bonds": ["Zn–C 1.96 Å, order 0.97"], "charges_e": ["Zn +0.48"], "dipole_D": 0.13, "symmetry_number": 2}, "HI": {"spin": "singlet", "reacting_bonds": ["H–I 1.61 Å, order 0.99"], "dipole_D": 0.51, "symmetry_number": 1}, "Zn(C2H5)I": {"spin": "singlet", "reacting_bonds": ["Zn–I 2.42 Å, order 1.10"], "charges_e": ["Zn +0.45"], "dipole_D": 2.2, "symmetry_number": 1}, "C2H6": {"spin": "singlet", "reacting_bonds": ["H–C 1.10 Å, order 0.98"], "dipole_D": 0.0, "symmetry_number": 6}}, "reaction_enthalpy_at_298_K_kJ_mol": {"ωB97M-V": -187.5, "PW6B95-D3(BJ)": -194.4, "PBE0-D3(BJ)": -191.3, "r²SCAN-D4": -189.6, "CCSD(T)": -183.3, "range": "11.1 kJ/mol, 6% of their mean size", "signs": "agree"}, "of_which_zero_point_kJ_mol": 15.5, "reaction_entropy_at_298_K_J_mol_K": -4.8, "ωB97M-V_reaction_free_energy_at_1_bar_kJ_mol": {"100 °C": -185.9, "200 °C": -185.4, "300 °C": -184.8, "400 °C": -184.0}, "paths": [{"whole_spin": "singlet", "tries": 160, "path": "The lowest found. A lower one may exist.", "stages": [{"saddle_between": "the reactants' complex and the products' complex, by descents on the potential, whose saddle is like this one", "imaginary_mode_cm-1": "772i", "enthalpy_over_the_free_reactants_at_298_K_kJ_mol": {"ωB97M-V": 21.7, "PW6B95-D3(BJ)": 12.5, "PBE0-D3(BJ)": 1.0, "r²SCAN-D4": -4.3, "CCSD(T)": 13.8, "range": "26.0 kJ/mol, 244% of their mean size", "signs": "differ"}, "of_which_zero_point_kJ_mol": 0.9, "entropy_at_298_K_J_mol_K": -141.3, "parting": ["Zn–C 2.06 Å, order 0.74", "H–I 1.79 Å, order 0.63"], "forming": ["Zn–I 2.94 Å, order 0.29", "H–C 1.67 Å, order 0.17"], "other_bonds_between_the_two": ["Zn–H 1.88 Å, order 0.13"], "charge_on_the_first_reactants_atoms_e": 0.11, "structure_Å": "Zn 0.00 0.00 0.00; C -1.83 -0.63 0.26; H -2.41 -0.34 -0.63; H -1.82 -1.73 0.28; C -2.51 -0.08 1.53; H -1.97 -0.38 2.44; H -2.54 1.02 1.53; H -3.55 -0.44 1.62; C 1.97 0.03 -0.59; H 2.48 0.94 -0.97; H 1.81 -0.58 -1.50; C 2.86 -0.70 0.42; H 3.86 -0.90 0.02; H 2.98 -0.10 1.34; H 2.42 -1.67 0.72; I 0.64 2.51 1.39; H 1.32 1.31 0.27"}]}], "rates": {"°C": [100, 200, 300, 400], "log10_rate_constant_cm3_per_molecule_and_s": {"ωB97M-V": [-16.7, -16.0, -15.5, -15.2], "PW6B95-D3(BJ)": [-15.5, -15.0, -14.7, -14.4], "PBE0-D3(BJ)": [-13.9, -13.8, -13.7, -13.6], "r²SCAN-D4": [-13.2, -13.2, -13.2, -13.2], "CCSD(T)": [-15.6, -15.1, -14.8, -14.5], "range": [3.5, 2.8, 2.3, 2.0]}, "ωB97M-V_log10_chance_per_collision": [-7.2, -6.5, -6.1, -5.7], "ωB97M-V_limited_at_300_°C_by": "a saddle", "ωB97M-V_tunnelling_factor_at_the_highest_saddle": [1.5, 1.3, 1.2, 1.1]}, "run_times": ["search over shapes, conformers and spins, with the learned potential OrbMol-v2, 4 runs (2 to 15 atoms): 7 to 30 s each on 4 vCPUs (AMD EPYC, Intel Xeon).", "ωB97X-D3(BJ) relaxations and vibrations, and single points in four functionals, in PySCF (15 atoms): 303 s on 8 vCPUs (AMD EPYC).", "ωB97X-D3(BJ) relaxations and vibrations, and single points in four functionals, in PySCF, 3 runs (2 to 9 atoms): 11 to 239 s each on 4 vCPUs (AMD EPYC).", "search for a reaction's path, with the learned potential OrbMol-v2, 2 runs (17 atoms): 431 to 487 s each on 16 vCPUs (AMD EPYC).", "ωB97X-D3(BJ) saddle search and vibrations, and single points in four functionals, in PySCF (17 atoms): 940 s on 8 vCPUs (AMD EPYC).", "CCSD(T) in a triple-zeta basis, and MP2 in that and a quadruple-zeta one, in PySCF (17 atoms): 3,070 s on 32 vCPUs (AMD EPYC).", "CCSD(T) in a triple-zeta basis, and MP2 in that and a quadruple-zeta one, in PySCF, 2 runs (9 to 15 atoms): 576 to 1,568 s each on 16 vCPUs (AMD EPYC).", "CCSD(T) in a triple-zeta basis, and MP2 in that and a quadruple-zeta one, in PySCF, 2 runs (2 to 8 atoms): 5 to 32 s each on 4 vCPUs (AMD EPYC, Intel Xeon)."]}